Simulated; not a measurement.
{"title": "Ordered monolayers of R–SH (R = 1H,1H,2H,2H-perfluorohexyl) on bare Mo(110)", "method": "Plane-wave PAW DFT in VASP 6.6.1, at 0 K with no vibrations. rev-vdW-DF2 relaxed the structures, and r²SCAN+rVV10, optB88-vdW and BEEF-vdW are single points on those. The three vdW-DFs use VASP's recommended PAW datasets at 500 eV, and r²SCAN+rVV10 harder ones at 600 eV. The single points have real-space projectors, a dipole correction and on a metal a finer mesh of k-points than the relaxations. Smearing is Gaussian, of 0.15 eV on a metal and otherwise 0.03, and energies are extrapolated to none. At each density, rigid molecules with extended chains were packed from random starts, the learned potential PET-MAD-S with D3 relaxed and varied the best of those, and DFT relaxed the lowest few. The free molecule is the lowest of up to four conformers, with its chain extended.", "known_errors": "This kind of calculation missed our marks against measured monolayers, each of which was compared at its measured density, or else at the one with the lowest energy per molecule. For 33 layers the change of work function was off by 0.5 to 0.6 eV (69 to 87%, by the functional), mostly too negative, which is about as poor as guessing one value. Only 8 of those were measured from a clean face, and there rev-vdW-DF2 was off by 0.4 eV (56%). The tilts of 22 were off by 23° (109%), mostly too large. The thicknesses of 13 were off by 18%, and the densities of 18 by 19%, both mostly too small. The energies are unchecked. A second, harder search of 55 random layers found a packing over 0.1 eV lower for 3 of them, by up to 0.3 eV (16%). It moved their changes of work function, which depend strongly on the packing, by about 0.14 eV (12%) on average, and by up to 1.6 eV. Finer k-points moved 16 layers' energies by at most 0.02 eV (0.3% on average). The layer is a perfect crystal with at most three molecules in its cell, on a flat face. So small a cell can space the heads unevenly, which overstates a layer's crowding. A real layer has disordered chains, domains and pinholes, and may rebuild the face, as thiolates do on Cu, Ag and Au by binding adatoms. The search started from the stated form of the head, with acidic protons free to move, so another form may be lower. No barrier to forming the layer, or to its falling apart, was calculated. The energies leave out the entropy that a gas loses on binding, and any solvent, so they don't by themselves say which density forms. ", "face": {"name": "bare Mo(110)", "made": "The slab was cut from the bulk crystal, with 4 atomic layers. The lowest 2 are held at the bulk's places. It keeps the lattice constants of r²SCAN+rVV10, and was relaxed again in each layer's own cell."}, "molecule": {"formula": "C₆H₅F₉S", "smiles": "SCCC(F)(F)C(F)(F)C(F)(F)C(F)(F)F", "R": "1H,1H,2H,2H-perfluorohexyl"}, "equation": "R–SH → RS* + ½ H₂", "notation": "* marks what is on the face, and a negative energy is downhill from the clean face and the gas. A tilt is from the face's normal, and the thickness runs from the clean face's highest atom to each molecule's highest, both other than H, and is averaged over the cell's molecules. The change of work function is that of the vacuum level over the face, against that under the slab.", "layers": [{"molecules_per_nm²": 3.58, "area_per_molecule_Å²": 28.0, "molecules_in_the_cell": 1, "k_points": "8×8", "energy_of_the_equation_per_molecule_eV": {"rev-vdW-DF2": -2.83, "r²SCAN+rVV10": -3.1, "optB88-vdW": -3.02, "BEEF-vdW": -2.62}, "energy_per_area_in_rev-vdW-DF2_eV_per_nm²": -10.1, "change_of_work_function_eV": {"rev-vdW-DF2": 0.09, "r²SCAN+rVV10": 0.02, "optB88-vdW": 0.13, "BEEF-vdW": 0.25}, "work_function_of_the_clean_slab_eV": {"rev-vdW-DF2": 4.86, "r²SCAN+rVV10": 4.76, "optB88-vdW": 4.85, "BEEF-vdW": 4.79}, "tilt_of_each_tail_degrees": [33], "thickness_Å": 10.0, "gauche_bonds_within_the_cell's_tails": 0, "each_molecule's_bonds_to_the_face_Å": ["S–Mo 2.40, S–Mo 2.43, S–Mo 2.46"], "packings_relaxed_with_the_potential": 60, "DFT's_other_packings_above_it_eV_per_molecule": [0.02, 0.02]}, {"molecules_per_nm²": 2.86, "area_per_molecule_Å²": 34.9, "molecules_in_the_cell": 1, "k_points": "6×8", "energy_of_the_equation_per_molecule_eV": {"rev-vdW-DF2": -2.92, "r²SCAN+rVV10": -3.17, "optB88-vdW": -3.11, "BEEF-vdW": -2.68}, "energy_per_area_in_rev-vdW-DF2_eV_per_nm²": -8.4, "change_of_work_function_eV": {"rev-vdW-DF2": -0.18, "r²SCAN+rVV10": -0.23, "optB88-vdW": -0.14, "BEEF-vdW": -0.04}, "work_function_of_the_clean_slab_eV": {"rev-vdW-DF2": 4.83, "r²SCAN+rVV10": 4.76, "optB88-vdW": 4.84, "BEEF-vdW": 4.79}, "tilt_of_each_tail_degrees": [52], "thickness_Å": 8.1, "gauche_bonds_within_the_cell's_tails": 0, "each_molecule's_bonds_to_the_face_Å": ["S–Mo 2.44, S–Mo 2.48, S–Mo 2.49"], "packings_relaxed_with_the_potential": 56, "DFT's_other_packings_above_it_eV_per_molecule": [0.0, 0.02]}, {"molecules_per_nm²": 2.38, "area_per_molecule_Å²": 41.9, "molecules_in_the_cell": 1, "k_points": "8×5", "energy_of_the_equation_per_molecule_eV": {"rev-vdW-DF2": -2.9, "r²SCAN+rVV10": -3.18, "optB88-vdW": -3.08, "BEEF-vdW": -2.62}, "energy_per_area_in_rev-vdW-DF2_eV_per_nm²": -6.9, "change_of_work_function_eV": {"rev-vdW-DF2": -0.79, "r²SCAN+rVV10": -0.86, "optB88-vdW": -0.76, "BEEF-vdW": -0.66}, "work_function_of_the_clean_slab_eV": {"rev-vdW-DF2": 4.83, "r²SCAN+rVV10": 4.76, "optB88-vdW": 4.85, "BEEF-vdW": 4.79}, "tilt_of_each_tail_degrees": [66], "thickness_Å": 7.6, "gauche_bonds_within_the_cell's_tails": 0, "each_molecule's_bonds_to_the_face_Å": ["S–Mo 2.42, S–Mo 2.44, S–Mo 2.46"], "packings_relaxed_with_the_potential": 77, "DFT's_other_packings_above_it_eV_per_molecule": [0.0, 0.02]}], "between_the_densities": {"molecules_per_nm²_with_the_lowest_energy_per_molecule": {"rev-vdW-DF2": 2.86, "r²SCAN+rVV10": 2.38, "optB88-vdW": 2.86, "BEEF-vdW": 2.86}, "one_density_is_within_0.05_eV_of_the_lowest_in_every_method": true, "energy_of_each_added_molecule_eV": {"from 2.38 to 2.86 per nm²": {"rev-vdW-DF2": -3.0, "r²SCAN+rVV10": -3.1, "optB88-vdW": -3.3, "BEEF-vdW": -3.0}, "from 2.86 to 3.58 per nm²": {"rev-vdW-DF2": -2.5, "r²SCAN+rVV10": -2.9, "optB88-vdW": -2.6, "BEEF-vdW": -2.4}}, "note": "An added molecule's energy is a small difference between two layers, which magnifies their errors several times."}, "structure_of_one_layer": {"molecules_per_nm²": 3.58, "cell_Å": [[-5.446, 0.0, 0.0], [-0.908, -5.134, 0.0], [0.0, 0.0, 36.0]], "atoms_Å": ["Mo -3.63 -1.28 1.00 held", "Mo -2.72 0.00 3.22 held", "Mo -2.72 -3.85 5.48", "Mo -1.88 -2.53 7.67", "Mo -0.91 -1.28 1.00 held", "Mo 0.00 0.00 3.22 held", "Mo -5.45 -3.84 5.45", "Mo -4.50 -2.56 7.65", "Mo -2.72 -3.85 1.00 held", "Mo -1.82 -2.57 3.22 held", "Mo -0.91 -1.31 5.44", "Mo 0.01 -0.01 7.61", "Mo -5.45 -3.85 1.00 held", "Mo -4.54 -2.57 3.22 held", "Mo -3.61 -1.27 5.44", "Mo -2.67 -0.04 7.62", "S -5.88 -3.58 9.37", "C -6.19 -3.65 11.19", "C -5.05 -4.39 11.89", "C -5.51 -4.89 13.24", "F -6.47 -5.88 13.07", "F -6.10 -3.87 13.95", "C -4.37 -5.50 14.12", "F -3.86 -6.58 13.44", "F -3.39 -4.55 14.23", "C -4.77 -5.96 15.56", "F -5.72 -6.94 15.45", "F -5.29 -4.90 16.23", "C -3.61 -6.53 16.44", "F -4.14 -6.91 17.62", "F -3.05 -7.61 15.85", "F -2.67 -5.59 16.66", "H -6.31 -2.62 11.56", "H -7.14 -4.19 11.29", "H -4.18 -3.72 12.03", "H -4.72 -5.26 11.29"]}, "run_times": ["rev-vdW-DF2 relaxation of a molecule in VASP, with the learned potential PET-MAD-S choosing the steps (21 atoms): 427 s on 32 vCPUs (AMD EPYC).", "single points of a molecule in VASP, in rev-vdW-DF2, optB88-vdW, BEEF-vdW (21 atoms): 1,040 s on 32 vCPUs (AMD EPYC).", "single points of a molecule in VASP, in r²SCAN+rVV10 (21 atoms): 209 s on 32 vCPUs (AMD EPYC).", "rev-vdW-DF2 relaxation of a molecule in VASP, with the learned potential PET-MAD-S choosing the steps (2 atoms): 160 s on 8 vCPUs (AMD EPYC).", "single points of a molecule in VASP, in rev-vdW-DF2, optB88-vdW, BEEF-vdW (2 atoms): 206 s on 8 vCPUs (AMD EPYC).", "single points of a molecule in VASP, in r²SCAN+rVV10 (2 atoms): 183 s on 8 vCPUs (AMD EPYC).", "search over packings with the learned potential PET-MAD-S and D3, 3 runs (36 to 44 atoms): 171 to 307 s each on 16 vCPUs (AMD EPYC, Intel Xeon).", "rev-vdW-DF2 relaxation in VASP, with the learned potential PET-MAD-S choosing the steps, 17 runs (16 to 44 atoms): 856 to 5,780 s each on 16 vCPUs (AMD EPYC, Intel Xeon).", "single points in VASP, in rev-vdW-DF2, optB88-vdW, BEEF-vdW, 10 runs (16 to 44 atoms): 1,812 to 4,905 s each on 16 vCPUs (AMD EPYC).", "single points in VASP, in r²SCAN+rVV10, 6 runs (16 to 44 atoms): 2,423 to 6,160 s each on 32 vCPUs (AMD EPYC, Intel Xeon).", "single points in VASP, in rev-vdW-DF2, with spin, 3 runs (36 to 44 atoms): 880 to 1,703 s each on 16 vCPUs (AMD EPYC)."]}